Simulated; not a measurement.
{"material": "P-3m1 GeSb₄Te₇(0001) on Fm-3m K₂Pt(110)", "family": "junctions of semiconductors and insulators", "design": {"substrate": "K2Pt", "film": "GeSb4Te7", "fit": 1}, "method": "Our DFT code. r²SCAN+rVV10 with PAW at 480 eV and a dipole correction, on two stoichiometric slabs that meet at one interface, in vacuum. A metal's slab is about 12 Å thick, and another's about 18 to 22 Å, or less in the densest crystals. The learned potential PET-MAD, with D3, thins the strained film, relaxes each slab's far face, and searches the placings of a few stored endings. It moves a magnetic metal, and some other magnets, only as a whole, and those thin as a usual metal does. For up to three pairs of endings, DFT then relaxes up to 6 Å on each side of the interface, with the rest of the film rigid, and the same atoms of each slab alone. The values are those of the pair with the highest work of separation less the cost of its two cuts, which is the potential's less what the bare slabs gain in DFT. Band edges are the unstrained bulk crystals' in HSE06, plus spin–orbit shifts from r²SCAN in VASP where an element is as heavy as Cu (in a magnet, only with Se, Br, Te or I). They are lined up by the atoms' potentials in each slab's middle, and followed to the interface along any field there. Where a metal's carriers enter r²SCAN's own bands, they are read just behind the relaxed atoms. The crystals were relaxed once beforehand in VASP's r²SCAN+rVV10, and PET-MAD ranked their faces.", "check_against_measurements": {"summary": "The valence offsets were compared with published measurements on 103 pairs, whatever face was measured, and the conduction offsets on 40, many of them derived from measured gaps. They were 0.91 and 0.93 eV off (root mean square). Half of the valence offsets were within 0.38 eV, but 19 missed by over 1 eV, and the worst by 3.9 eV. Sorted afterwards, those with a face that is said to be made neutral by a partly filled plane, or with a warning of a field, did no better than predicting no change, and those with a gap of over 6 eV were about 1.2 eV off. The work and the dipole are unchecked. About a fifth of the library was added after this comparison: most of its magnets, ordered alloys and semimetals, every crystal of over 24 atoms, and those with Pr, Nd or a noble gas.", "properties": {"valence offset": {"bar": "missed, with a mean error in a change of 0.92 eV, against a bar of 0.35 and 1.76 for predicting no change", "least_change_taken_as_resolved": "0.95 eV"}, "conduction offset": {"bar": "missed, with a mean error in a change of 0.70 eV, against a bar of 0.35 and 1.42 for predicting no change", "least_change_taken_as_resolved": "0.95 eV"}}}, "known_limit": "Our DFT code often warns that a k-mesh, which is shifted off Γ, lacks the crystal's symmetry. For 107 bulk crystals with that warning, the HSE06 gaps were within 0.1 eV of VASP's. Its effect on the slabs is untested.", "no_result": "The band edges of bulk GeSb₄Te₇ couldn't be calculated, so no DFT was run on the interface. The electrons did not reach self-consistency.", "run_times": ["r²SCAN+rVV10 potentials and edges of a bulk crystal in our DFT code, 2 runs (3 to 12 atoms): 7 to 17 s each on 16 vCPUs (AMD EPYC).", "HSE06 band edges of a bulk crystal in our DFT code, 2 runs (3 to 12 atoms): 7 to 36 s each on 16 vCPUs (AMD EPYC).", "structure search with the learned potential PET-MAD and D3 (228 atoms): 319 s on 16 vCPUs (AMD EPYC)."]}